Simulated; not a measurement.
{"formula": "GaTa2V2Se8", "space_group": "Imm2", "property": "magnetic ordering temperature, exchange couplings and magnons", "method": {"name": "r²SCAN linear response, with a classical Monte Carlo", "program": "The DFT code and UppASD 6.0.2", "known_error": "On insulators it came within a fifth of the measured ordering temperature for 10 of 16 in our first test, but within a quarter for only 3 of 11 in a second, where it gave 0.5 to 5 times the measured one."}, "notes": ["These values belong to the calculated collinear order, which may well not be the real one, and another order would have others.", "The spins are turned slightly, with all the electrons free to relax, and the energy is mapped on E = −Σ J e·e over pairs of unit vectors, so a positive J favours parallel spins.", "The response is on a k-mesh of 64 points, with 272 empty bands and a smearing of 0.05 eV.", "The model leaves out anisotropy, which can hold a collinear order against a small gain.", "The Curie–Weiss temperature is much rougher than an ordering temperature, and can have the wrong sign where couplings compete.", "A coupling's neighbours are the number of such pairs that an atom of its first site has, on average.", "With the same couplings, quantum spins S would have mean-field and Curie–Weiss temperatures (S + 1)/S times as large as these classical ones.", "The values leave out spin–orbit coupling.", "The remaining notes are on the crystal's structure and ground state.", "r²SCAN can choose the wrong magnetic order, or give one to a crystal that really has none."], "caution": "Some of these results are doubtful; see the notes after them.", "structure": {"cell": {"a": 7.38, "b": 7.437, "c": 10.37}, "sites": [["Ga", "2a", 0, 0, 0], ["Ta", "4c", 0.2094, 0, 0.3948], ["V", "4d", 0, 0.223, 0.6062], ["Se", "4c", 0.2593, 0, 0.6272], ["Se", "4c", 0.272, 0, 0.1301], ["Se", "4d", 0, 0.2627, 0.363], ["Se", "4d", 0, 0.2685, 0.8616]], "relaxed_in": "r²SCAN", "starting_structure": "a guess, made by putting other elements into another crystal's structure, and relaxing or resizing it with learned potentials"}, "values": {"curie_temperature_K": null, "mean_field_temperature_K": null, "curie_weiss_temperature_K": -442, "model_keeps_the_order": false, "magnon_bandwidth_meV": null, "mean_spins_with_what_they_induce_μB": {"V": 2.46}, "chief_couplings": [{"pair": "V–V", "distance_Å": 3.32, "neighbours": 1, "spins": "opposed", "J_meV": -126.1}, {"pair": "V–V", "distance_Å": 4.12, "neighbours": 1, "spins": "opposed", "J_meV": 5.9}, {"pair": "V–V", "distance_Å": 7.37, "neighbours": 4, "spins": "opposed", "J_meV": -1.3}, {"pair": "V–V", "distance_Å": 7.37, "neighbours": 4, "spins": "opposed", "J_meV": 0.8}, {"pair": "V–V", "distance_Å": 7.37, "neighbours": 2, "spins": "parallel", "J_meV": 0.1}]}, "ground_state": {"method": "r²SCAN", "program": "dft", "energy_above_hull_meV_per_atom": 0, "magnetic_order": "ferrimagnetic", "kind_of_order_is_decided_in_this_method": false}, "notes_on_the_results": {"notes": ["In this calculation it is an insulator, with a gap of 0.17 eV. That is judged on a k-mesh, between whose points so narrow a gap may close. The moment on Ta (0.23 μB) counts as induced, and not as a spin.", "All of one atom's couplings add up to: V +122 meV. In such a sum each counts as positive where it favours this order. The model fades them out between 7 and 14 Å, and each sum is of the faded ones, though the chief couplings are given whole. In the model, parallel spins lie 123 meV per spin above this order, with the structure held.", "Cooled in UppASD, the model ends in a spiral or canted state, 8.5 meV per spin below this order. That gain is 12.3% of the cooled state's energy. In that state the V–V pairs at 4.12 Å that are opposed in this order have a mean cosine of +1.00, and the V–V pairs at 7.37 Å that are opposed in this order have a mean cosine of 0.00.", "In a classical Monte Carlo (UppASD) the cooled state orders at 41 K, against 540 K in mean field. Since that state isn't the collinear order that was calculated, neither of its temperatures is given as a value. Couplings from small turns may not hold so far from the calculated order, so they suggest only that turning some spins would lower it. In one direction its order has next to no stiffness, since its layers or chains are hardly coupled or since couplings cancel, and a lone layer or chain of such spins never quite orders. So the Monte Carlo's figure is only an estimate: the temperature at which the order spreads across the finite sample that was simulated, or across one of its layers. Whether and where the real crystal orders would depend on its anisotropy and on quantum fluctuations, which are left out. In a ferrimagnet the Curie–Weiss temperature describes only the susceptibility far above the transition, and says little about the transition itself.", "The remaining notes are on the crystal's structure and ground state.", "The magnetic order is undecided, since the runs disagree on how the lowest states rank.", "In its magnetic order, a distortion shifts atoms by up to 0.04 Å, which is averaged out in the structure that is given.", "Calculated moments can open a gap as narrow as this crystal's in one that is really a metal, as r²SCAN's do in TaSe₂, though a real gap may also be wider."]}, "run_times": {"this_property": ["r²SCAN single point (26 atoms, 36 k-points, spin-polarised, light settings): 21 s on 16 vCPUs (AMD EPYC).", "r²SCAN single point with exchange couplings (26 atoms, 64 k-points, spin-polarised): 30 min on 16 vCPUs (AMD EPYC).", "UppASD, classical Heisenberg Monte Carlo temperature scan with the model's ground state (4 spins and 164 couplings per cell, supercells of some thousands of spins): 64 s on 16 vCPUs (AMD EPYC).", "Together these used 8.4 vCPU-hours."]}}